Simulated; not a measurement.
{"formula": "Rb2Nb(IO3)6", "space_group": "R-3", "property": "orbital make-up of the electronic states", "method": {"name": "r²SCAN, with Löwdin's projections of the states", "program": "our DFT code", "known_error": "In our tests on 61 crystals, our DFT code and VASP agreed within 0.05 eV on a centre and 1 point on a share nine times in ten, but another choice of orbitals often changes a share by 10 to 60% of itself, and typically moves a centre by 0.1 eV, or by 0.3 for an early metal's d and 0.7 for a metal's p."}, "notes": ["Our DFT code projects the states on free atoms' orbitals, made orthogonal by Löwdin's method, and our own script averages over energy, so counts and shares are approximate.", "A shell's centre is the mean energy of the middle 80% of its filled states, over all its element's atoms, and its marks are the means around their 10% and 90% points. Its count includes its share of the bonds, so a formally empty shell has one too.", "What a shell has below the lowest energy that is counted, as in the 2s bands of N, O and F, is left out, so its count can be short.", "Energies are from the valence-band top, and states are counted down to −12 eV, or −17 for Rb 4p. A shell may have gaps between its marks, so its centre is a mean and needn't be a level. Weight in a distant band can pull a mark far out, and the centre too.", "The shares of the highest filled and the lowest empty state are means over any states that are degenerate with them. Those within 0.3 eV can differ, since a flatter band nearby can outweigh that state.", "The rest of the states lies in shells that aren't named, such as most elements' outer s, or in no orbital, as between the atoms. Most metals' empty p shells aren't projected on, so their neighbours' counts and shares take in part of that weight.", "These states are calculated without spin–orbit coupling, which would split I 5p and Rb 4p.", "The remaining notes are on the crystal's structure and ground state.", "r²SCAN can choose the wrong magnetic order, or give one to a crystal that really has none."], "caution": "The crystal's structure or ground state is in some doubt; see the notes after the results.", "structure": {"cell": {"a": 11.596, "c": 11.504}, "sites": [["Rb", "6c", 0, 0, 0.3323], ["Nb", "3a", 0, 0, 0], ["I", "18f", 0.0154, 0.3949, 0.7778], ["O", "18f", 0.0425, 0.5764, 0.3596], ["O", "18f", 0.0649, 0.5473, 0.1229], ["O", "18f", 0.0421, 0.1542, 0.1089]], "relaxed_in": "r²SCAN", "starting_structure": "a guess, made by putting other elements into another crystal's structure, and relaxing or resizing it with learned potentials"}, "values": {"filled_shells": {"Rb 4p": {"electrons_per_atom": 6.0, "centre_eV": -11.05, "lower_mark_eV": -11.3, "upper_mark_eV": -10.8}, "Nb 4d": {"electrons_per_atom": 2.7, "centre_eV": -5.19, "lower_mark_eV": -9.1, "upper_mark_eV": 0.0}, "I 5p": {"electrons_per_atom": 2.1, "centre_eV": -7.75, "lower_mark_eV": -9.1, "upper_mark_eV": -4.8}, "O 2p": {"electrons_per_atom": 4.8, "centre_eV": -5.07, "lower_mark_eV": -8.2, "upper_mark_eV": -3.5}}, "shares_within_0.3_eV_of_the_valence_band_top_percent": {"Nb 4d": 61, "O 2p": 20, "I 5p": 12, "the rest": 7}, "shares_within_0.3_eV_of_the_conduction_band_bottom_percent": {"Nb 4d": 43, "I 5p": 28, "O 2p": 19, "the rest": 10}, "shares_of_the_highest_filled_state_percent": {"Nb 4d": 65, "O 2p": 20, "I 5p": 9, "the rest": 7}, "shares_of_the_lowest_empty_state_percent": {"Nb 4d": 41, "I 5p": 31, "O 2p": 19, "the rest": 10}, "other_spins_edge_below_the_valence_band_top_eV": 2.9, "other_spins_edge_above_the_conduction_band_bottom_eV": 0.21, "top_and_bottom_have_opposite_spins": false}, "ground_state": {"method": "r²SCAN", "program": "our DFT code", "energy_above_hull_meV_per_atom": 22, "magnetic_order": "ferromagnetic", "kind_of_order_is_decided_in_this_method": false}, "notes_on_the_results": {"notes": ["The highest energy at which Rb 4p holds most of the states is −10.95 eV, and the next band begins 1.40 eV above that.", "The remaining notes are on the crystal's structure and ground state.", "The magnetic order is undecided, since the lowest states are too close to rank with confidence. The spins lie 7.7 Å or more apart and hardly couple, so they would be paramagnetic at all but the lowest temperatures.", "A distortion to a lower symmetry strains the crystal by up to 0.7% and shifts atoms by up to 0.05 Å, which is averaged out in the structure that is given.", "Without a U, the gap in r²SCAN of a compound with moments on an open d shell can be several times too narrow."]}, "run_times": {"this_property": ["Our DFT code, r²SCAN single point with density of states (27 atoms, 4×4×4 k-mesh, 8×8×8 k-mesh for the density of states, spin-polarised): 5.6 min on 16 vCPUs (AMD EPYC)."]}}